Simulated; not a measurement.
{"formula": "La3Rh7P2", "space_group": "Cmmm", "property": "orbital make-up of the electronic states", "method": {"name": "r²SCAN, with Löwdin's projections of the states", "program": "our DFT code", "known_error": "In our tests on 61 crystals, our DFT code and VASP agreed within 0.05 eV on a centre and 1 point on a share nine times in ten, but another choice of orbitals often changes a share by 10 to 60% of itself, and typically moves a centre by 0.1 eV, or by 0.3 for an early metal's d and 0.7 for a metal's p."}, "notes": ["Our DFT code projects the states on free atoms' orbitals, made orthogonal by Löwdin's method, and our own script averages over energy, so counts and shares are approximate.", "A shell's centre is the mean energy of the middle 80% of its filled states, over all its element's atoms, and its marks are the means around their 10% and 90% points. Its count includes its share of the bonds, so a formally empty shell has one too.", "Energies are from the Fermi level, and states are counted down to −12 eV, or −17 for La 5d and P 3p. A shell may have gaps between its marks, so its centre is a mean and needn't be a level. Weight in a distant band can pull a mark far out, and the centre too.", "Densities of states are of both spins, and are converged to about 5%, except beside narrow peaks and in dips. Those at the Fermi level are averaged over about 0.1 eV, so beside a steep edge they take in its tail.", "The rest of the states lies in shells that aren't named, such as most elements' outer s, or in no orbital, as between the atoms. Most metals' empty p shells aren't projected on, so their neighbours' counts and shares take in part of that weight.", "The d shell of La is wide enough to take in part of the neighbours' states, so its weight in the filled states and at the Fermi level can be too high.", "The f shell of La is empty in the free atom, so its count is mixed in from other states, and its weight in the filled states and at the Fermi level depends much on the projection."], "values": {"filled_shells": {"La 5d": {"electrons_per_atom": 2.1, "centre_eV": -2.72, "lower_mark_eV": -6.1, "upper_mark_eV": -0.8}, "La 4f": {"electrons_per_atom": 0.2, "centre_eV": -1.9, "lower_mark_eV": -3.9, "upper_mark_eV": -0.6}, "Rh 4d": {"electrons_per_atom": 8.3, "centre_eV": -2.38, "lower_mark_eV": -4.5, "upper_mark_eV": -0.9}, "P 3p": {"electrons_per_atom": 3.4, "centre_eV": -4.92, "lower_mark_eV": -6.1, "upper_mark_eV": -1.5}}, "states_at_the_fermi_level_per_eV_per_atom": 0.45, "mean_states_per_eV_per_atom_in_ranges_from_the_fermi_level": {"−1.5 to 0 eV": 1.01, "−0.3 to 0 eV": 0.42, "0 to 0.3 eV": 0.44, "0 to 1.5 eV": 0.51}, "shares_at_the_fermi_level_percent": {"Rh 4d": 53, "La 5d": 16, "P 3p": 8, "La 4f": 3, "the rest": 20}, "states_at_the_fermi_level_per_eV_per_atom_of_its_element": {"La 5d": 0.29, "La 4f": 0.047, "Rh 4d": 0.41, "P 3p": 0.23}}, "structure": {"cell": {"a": 4.082, "b": 25.729, "c": 4.121}, "sites": [["La", "2a", 0, 0, 0], ["La", "4i", 0, 0.1799, 0], ["Rh", "2c", 0.5, 0, 0.5], ["Rh", "4i", 0, 0.414, 0], ["Rh", "4j", 0, 0.0855, 0.5], ["Rh", "4j", 0, 0.2825, 0.5], ["P", "4j", 0, 0.3723, 0.5]], "relaxed_in": "r²SCAN", "starting_structure": "a guess, made by putting other elements into another crystal's structure, and relaxing or resizing it with learned potentials"}, "ground_state": {"method": "r²SCAN", "program": "our DFT code", "energy_above_hull_meV_per_atom": 0, "magnetic_order": "none"}, "notes_on_the_results": {"notes": ["Within 1.5 eV of the Fermi level the density of states, per eV and atom and averaged over about 0.1 eV, is highest (1.81) at the lower end of that range. Within 1.5 eV of the Fermi level it is lowest (0.25) at +0.50 eV."]}, "run_times": {"this_property": ["Our DFT code, r²SCAN single point with density of states (12 atoms, 9×9×9 k-mesh, 16×16×16 k-mesh for the density of states): 85 s on 16 vCPUs (AMD EPYC)."]}}